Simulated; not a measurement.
{"formula": "RbPdH2", "space_group": "Cmcm", "property": "plasma frequency and Fermi velocity", "method": {"name": "r²SCAN", "program": "The DFT code and BoltzTraP2 26.3.1", "known_error": "In our tests on 28 metals, its plasma frequencies missed the measured ones by 13% in the median and were mostly too high, most of all in the magnets Fe and FeSn, at 1.7 and 2.6 times the measured."}, "notes": ["BoltzTraP2 interpolated the bands from 10583 irreducible k-points. The sums over the Fermi surface are at 300 K, without spin–orbit coupling. The plasma frequency is Drude's, unscreened. All electrons are taken to have one mean free path λ, which isn't calculated. Correlations that make electrons heavier are left out."], "caution": "Some of these results are doubtful; see the notes after them.", "values": {"plasma_frequency_eV": 2.93, "rms_fermi_velocity_1e5_m_per_s": 6.84, "resistivity_times_mean_free_path_1e-16_ohm_m2": 43.3, "lowest_plasma_frequency_eV": 0.75, "highest_plasma_frequency_eV": 4.84, "resistivity_times_mean_free_path_along_best_axis_1e-16_ohm_m2": 17.2, "resistivity_times_mean_free_path_along_worst_axis_1e-16_ohm_m2": 498}, "structure": {"cell": {"a": 5.456, "b": 10.971, "c": 5.431}, "sites": [["Rb", "4c", 0, 0.157, 0.25], ["Pd", "4c", 0, 0.4922, 0.25], ["H", "8f", 0, 0.3978, 0.5067]], "relaxed_in": "r²SCAN", "starting_structure": "a guess, made by putting other elements into another crystal's structure, and relaxing or resizing it with learned potentials"}, "ground_state": {"method": "r²SCAN", "program": "dft", "energy_above_hull_meV_per_atom": 0, "magnetic_order": "none"}, "notes_on_the_results": {"notes": ["The plasma frequency is 4.84 eV along c, 1.31 along a and 0.75 along b, with a root mean square of 2.93. On their own k-mesh, these sums have 0.14 states per eV and atom at the Fermi level.", "The resistivity times λ is 17.2 × 10⁻¹⁶ Ω m² along c, 110 along a and 498 along b, with a harmonic mean of 43.3.", "Its free electrons move almost only along one direction. Such a metal often opens a gap by a Peierls distortion, which needs a larger cell or less symmetry than the relaxation allows."]}, "run_times": {"this_property": ["r²SCAN single point with band energies (8 atoms, 300 k-points, bands at 83 k-points): 21 s on 4 vCPUs (Intel Xeon).", "r²SCAN single point with band energies, 14 runs (8 atoms, 300 k-points): from 5 s (bands at 230 k-points) to 38 s (bands at 2,646 k-points) on 16 vCPUs, summing to 3.2 min.", "BoltzTraP2, band interpolation and Boltzmann transport, 4 runs (8 atoms, 2 bands): from 2 s (83 irreducible k-points) to 10 s (1,456 irreducible k-points) on 4 vCPUs (AMD EPYC), summing to 17 s.", "BoltzTraP2, band interpolation and Boltzmann transport, 2 runs (8 atoms, 2 bands): 40 s (3,847 irreducible k-points) and 6.8 min (10,583 irreducible k-points) on 32 vCPUs.", "Together these used 4.9 vCPU-hours."]}}